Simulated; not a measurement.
{"formula": "Ag2Se2O7", "space_group": "P-1", "property": "Bader charges", "method": {"name": "r²SCAN, with Bader's analysis of the density", "program": "our DFT code", "known_error": "In our tests on over 100 crystals, our DFT code's and VASP's mean charges of an element differed by 0.01 e in the median, and by about 0.3 e at most, in perchlorates, where our DFT code's match a calculation with all the electrons."}, "notes": ["A Bader charge is not an oxidation state: in a salt it's usually smaller, and in an alloy it also counts how the atoms share the space.", "Our own script averages the atoms' charges, and gives any maximum of the density on a bond between two like atoms of a non-metal or metalloid to those atoms.", "The remaining notes are on the crystal's structure and ground state.", "r²SCAN puts Cu's and Ag's filled d levels too high, so such a compound's gap is typically 0.8 to 1.5 eV too narrow, and can close."], "caution": "The crystal's structure or ground state is in some doubt; see the notes after the results.", "values": {"mean_charges_e": {"Ag": 0.8, "Se": 2.86, "O": -1.05}, "mean_basin_volumes_Å3": {"Ag": 18.6, "Se": 8.7, "O": 14.7}}, "structure": {"cell": {"a": 7.058, "b": 6.978, "c": 7.092, "alpha": 65.54, "beta": 84.67, "gamma": 81.64}, "sites": [["Ag", "2i", 0.0898, 0.2611, 0.2444], ["Ag", "2i", 0.3789, 0.7146, 0.4148], ["Se", "2i", 0.1171, 0.2339, 0.728], ["Se", "2i", 0.3979, 0.7986, 0.8715], ["O", "2i", 0.035, 0.865, 0.3568], ["O", "2i", 0.0243, 0.3586, 0.8702], ["O", "2i", 0.2623, 0.7374, 0.7361], ["O", "2i", 0.2567, 0.0175, 0.9171], ["O", "2i", 0.2653, 0.3589, 0.5403], ["O", "2i", 0.4116, 0.1007, 0.2593], ["O", "2i", 0.4295, 0.6369, 0.111]], "relaxed_in": "r²SCAN", "starting_structure": "a guess, made by putting other elements into another crystal's structure, and relaxing or resizing it with learned potentials"}, "ground_state": {"method": "r²SCAN", "program": "our DFT code", "energy_above_hull_meV_per_atom": 20, "magnetic_order": "none"}, "notes_on_the_results": {"notes": ["The remaining notes are on the crystal's structure and ground state.", "Learned potentials relaxed some other structures of this formula and put them higher, and DFT didn't calculate them, so one may still be lower."]}, "run_times": {"this_property": ["Our DFT code, r²SCAN single point with Bader charges (22 atoms, 140 k-points): 17 s on 16 vCPUs (AMD EPYC)."]}}